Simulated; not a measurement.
{"property": "energy of slip along a plane", "host": "SiC", "host_structure": "zinc-blende", "slip": "slip by 1/6[1 1 -2] on (1 1 1), in the glide set", "series": ["The slip by 1/6[1 1 -2] on (1 1 1), in the glide set in zinc-blende crystals", "Slip in zinc-blende SiC"], "definition": "It's the generalised stacking-fault energy: the excess over the perfect crystal, for each unit of area, as the crystal above a plane slips on that below. Its highest value is the unstable fault energy, and isn't a dislocation's Peierls barrier. On the straight path the atoms and the cell relax only along the normal. No atom relaxes along the vector, and the plane keeps its smallest cell, so a lower route may exist.", "method": "r²SCAN, with plane waves and PAW, in a leaning periodic cell of 18 atoms with no vacuum, and one slip plane in its 23 Å. The learned potential PET-MAD mapped 77 shifts, up to 0.6 Å to either side of the straight path. It found no route over 4% lower, and r²SCAN's top fell by under 2% when it was shaken and freed sideways. The plane waves faded out smoothly about a cutoff of 390 eV, with Gaussian smearing of 0.05 eV, and energies are taken to zero width. It was relaxed on 9×9×1 k-points, and its energy is on 15×15×1. The DFT code's search for lower electronic states ran on each final structure, and included magnetic ones. HSE06, PBEsol and LDA repeated the highest points and the end as single points on r²SCAN's structures, at 390, 390 and 390 eV. The structures were scaled by 1.000 for PBEsol and 0.994 for LDA, which brings the pure host to that functional's own volume. HSE06 took the coarser mesh, and its energies add r²SCAN's change from that to the finer one. There is no spin–orbit coupling, and no vibration or temperature. Neighbours are listed out to 2.30 Å, or to 1.22 times the nearest one's distance if that is more.", "known_errors": "The energy of slip hasn't been checked against measurements. Cells half as long again moved six curves' tops by 0.3% on average. A search on a wider grid, with about four times the points, found no lower unbroken path for any of 20 curves drawn at random.", "doubts": ["Some of these results are doubtful; see the notes after them."], "geometry_r2SCAN": {"vector_in_the_printed_cells_ang": [1.54, 0.889, 0.0], "its_length_ang": 1.778, "gap_between_the_atomic_planes_ang": 0.629}, "straight_path": {"highest_energy_mJ_per_m2": {"r2SCAN": 3069, "HSE06": 3145, "PBEsol": 2910, "LDA": 3009}, "agreement": "The methods agree on the sign. They span 235, or 8% of their mean size.", "its_share_of_the_vector": 0.5, "steepest_slope_r2SCAN_GPa": 54.93, "curve_r2SCAN": {"share_of_the_vector": [0.1, 0.2, 0.3, 0.4, 0.5, 0.6, 0.7, 0.8, 0.9, 1.0], "energy_mJ_per_m2": [441, 1358, 2260, 2862, 3069, 2862, 2257, 1363, 454, 16.4], "restoring_stress_GPa": [43.67, 54.77, 43.88, 23.1, 0.06, -23.11, -43.84, -54.27, -43.32, 0.0], "expansion_along_the_normal_ang": [0.02, 0.05, 0.08, 0.11, 0.12, 0.12, 0.09, 0.06, 0.03, 0.01], "gap_on_the_mesh_eV": [1.48, 0.64, 0.02, 0.0, 0.0, 0.0, 0.13, 0.74, 1.5, 1.92], "shortest_distance_across_the_plane_ang": ["C–Si 1.82", "C–Si 1.78", "C–Si 1.75", "C–Si 1.74", "C–Si 1.74", "C–Si 1.75", "C–Si 1.75", "C–Si 1.78", "C–Si 1.82", "C–Si 1.89"]}, "at_the_highest_point_r2SCAN": {"on_the_coarser_mesh_mJ_per_m2": 3069, "nearest_inequivalent_atoms": [{"element": "C", "height_ang": -2.89, "neighbours_ang": "4 Si at 1.886", "bader_charge_e": -2.88}, {"element": "Si", "height_ang": -2.26, "neighbours_ang": "1 C at 1.856, 3 C at 1.887", "bader_charge_e": 2.9}, {"element": "C", "height_ang": -0.41, "neighbours_ang": "2 Si at 1.742, 1 Si at 1.856", "bader_charge_e": -2.8}, {"element": "Si", "height_ang": 0.41, "neighbours_ang": "2 C at 1.742, 1 C at 1.861", "bader_charge_e": 2.81}, {"element": "C", "height_ang": 2.27, "neighbours_ang": "1 Si at 1.861, 3 Si at 1.887", "bader_charge_e": -2.91}, {"element": "Si", "height_ang": 2.9, "neighbours_ang": "1 C at 1.877, 3 C at 1.887", "bader_charge_e": 2.9}], "cell_ang": [[3.08, 0.0, 0.0], [1.54, 2.668, 0.0], [0.77, 0.445, 22.76]], "atoms_ang": ["Si 1.540 0.889 0.323", "C 1.540 0.889 2.206", "Si 3.080 1.779 2.838", "C 3.080 1.779 4.721", "Si 4.621 2.668 5.354", "C 4.621 2.668 7.236", "Si 1.540 0.889 7.867", "C 1.540 0.889 9.723", "Si 3.851 2.223 10.537", "C 3.851 2.223 12.398", "Si 0.770 0.445 13.028", "C 0.770 0.445 14.905", "Si 2.310 1.334 15.541", "C 2.310 1.334 17.420", "Si 3.851 2.223 18.055", "C 3.851 2.223 19.935", "Si 0.770 0.445 20.569", "C 0.770 0.445 22.450"]}}, "energy_at_the_straight_path's_end_mJ_per_m2": {"r2SCAN": 16.4, "HSE06": 6.3, "PBEsol": -2.6, "LDA": -0.7}, "perfect_crystal_r2SCAN": {"space_group": "F-43m (216)", "unstrained_cell_to_which_the_indices_refer": {"a_ang": 4.356, "b_ang": 4.356, "c_ang": 4.356, "alpha": 90.0, "beta": 90.0, "gamma": 90.0}, "bulk_modulus_at_fixed_shape_and_sites_GPa": 227, "unstrained_gap_eV": 1.72, "atoms": [{"element": "Si", "neighbours_ang": "4 C at 1.886", "bader_charge_e": 2.89}, {"element": "C", "neighbours_ang": "4 Si at 1.886", "bader_charge_e": -2.89}]}, "notes_on_the_results": {"doubts": ["In HSE06 the DFT code warned of small_band_overlap. That is a numerical caution on a cell with little or no gap, and not a finding."]}, "run_times": ["r²SCAN relaxation of the perfect crystal, in the DFT code (2 atoms): 8 s on 8 vCPUs (AMD EPYC).", "a search of paths of slip on the learned potential PET-MAD (10 atoms): 20 s on 16 vCPUs (AMD EPYC).", "r²SCAN single points of the perfect crystal, in the DFT code (18 atoms): 10 s on 8 vCPUs (AMD EPYC).", "r²SCAN relaxations and single points along a slip, in the DFT code, 2 runs (18 atoms): 171 to 440 s each on 16 vCPUs (Intel Xeon).", "HSE06 single points on r²SCAN's structures, in the DFT code (18 atoms): 236 s on 16 vCPUs (AMD EPYC).", "PBEsol search for the perfect crystal's volume, in the DFT code (2 atoms): 3 s on 8 vCPUs (AMD EPYC).", "PBEsol single points on r²SCAN's structures, in the DFT code (18 atoms): 16 s on 16 vCPUs (AMD EPYC).", "LDA search for the perfect crystal's volume, in the DFT code (2 atoms): 4 s on 8 vCPUs (AMD EPYC).", "LDA single points on r²SCAN's structures, in the DFT code (18 atoms): 44 s on 16 vCPUs (Intel Xeon Platinum 8259CL)."]}